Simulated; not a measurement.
{"series": "Adsorption of CH4 on hydroxylated Al₂O₃, beyond DFT", "what_changes": "its form and face", "about": "These values are gathered from the members' own records, and the series may have further members that aren't given here. A pair of members is compared in the methods that have both. The methods disagree on it if two put it in opposite orders, each by more than any stated margin, and it's otherwise too close to tell if one is within that margin. Signs are counted likewise. A percentage is null where the mean size is within the margin. Agreement between methods doesn't show that they're right.", "quantities": [{"quantity": "adsorption energy, in eV", "methods_and_checks": ["Plane-wave PAW DFT, with one adsorbate in a periodic slab's cell. A learned potential proposed the poses, r²SCAN+rVV10 relaxed the best, and the other functionals took its lowest structure, which they relaxed again on metals and left as it was elsewhere, so another form may be lower in them. Each value is for the lowest structure found in which the adsorbate stays whole, counted from the clean slab and the free adsorbate, and is negative for binding. A member that reacted in every start, or in effect in its lowest structure, is missing. Reactions weren't searched for and no barrier was calculated, so a member with no remark on a lower product may be only metastable too. Members can also differ in their cell, as each one's coverage shows, and unlike surfaces in their slab's thickness and in how fully they're ended. The methods beyond DFT are single points on r²SCAN+rVV10's structures. The RPA takes the whole slab and PBEsol's orbitals, and rSE adds renormalised single excitations. A CCSD(T)-corrected value is RPA+rSE's on the slab, or failing that r²SCAN+rVV10's, plus CCSD(T)'s difference from it on a capped cluster."], "members": [{"member": "hydroxylated α-Al₂O₃(0001), with 15.3 bridging OH per nm²", "note": "0.7 per nm²; no bond to the surface; in r²SCAN+rVV10 its class is unchecked against measurements; in RPA+rSE its class is unchecked against measurements", "RPA+rSE": -0.14, "RPA": -0.1, "r²SCAN+rVV10": -0.17, "rev-vdW-DF2": -0.15, "RPBE-D3": -0.2, "HSE06-D3": -0.19, "ωB97M-V": -0.18}, {"member": "amorphous Al₂O₃ with 7.2 OH per nm²", "note": "0.9 per nm²; no bond to the surface; counted from a metastable form of the clean slab; in r²SCAN+rVV10 its class is unchecked against measurements; in RPA+rSE its class is unchecked against measurements", "RPA+rSE": -0.19, "RPA": -0.12, "r²SCAN+rVV10": -0.22, "rev-vdW-DF2": -0.19, "RPBE-D3": -0.25, "HSE06-D3": -0.24, "ωB97M-V": -0.23}], "agreement": {"margin": 0.05, "all methods": {"on_each_member's_sign": {"agree": 2, "disagree": 0}, "on_each_pair's_order": {"agree": 0, "disagree": 0, "too_close_to_tell": 1}}, "RPA against RPA+rSE": {"on_each_member's_sign": {"agree": 2, "disagree": 0}, "on_each_pair's_order": {"agree": 0, "disagree": 0, "too_close_to_tell": 1}, "mean_difference": 0.055, "mean_absolute_difference_as_percent_of_the_mean_size": 33.3, "mean_absolute_difference_in_changes_between_members_as_percent_of_their_mean_size": null}, "r²SCAN+rVV10 against RPA+rSE": {"on_each_member's_sign": {"agree": 2, "disagree": 0}, "on_each_pair's_order": {"agree": 0, "disagree": 0, "too_close_to_tell": 1}, "mean_difference": -0.03, "mean_absolute_difference_as_percent_of_the_mean_size": 18.2, "mean_absolute_difference_in_changes_between_members_as_percent_of_their_mean_size": null}, "rev-vdW-DF2 against RPA+rSE": {"on_each_member's_sign": {"agree": 2, "disagree": 0}, "on_each_pair's_order": {"agree": 0, "disagree": 0, "too_close_to_tell": 1}, "mean_difference": -0.005, "mean_absolute_difference_as_percent_of_the_mean_size": 3.0, "mean_absolute_difference_in_changes_between_members_as_percent_of_their_mean_size": null}, "RPBE-D3 against RPA+rSE": {"on_each_member's_sign": {"agree": 2, "disagree": 0}, "on_each_pair's_order": {"agree": 0, "disagree": 0, "too_close_to_tell": 1}, "mean_difference": -0.06, "mean_absolute_difference_as_percent_of_the_mean_size": 36.4, "mean_absolute_difference_in_changes_between_members_as_percent_of_their_mean_size": null}, "HSE06-D3 against RPA+rSE": {"on_each_member's_sign": {"agree": 2, "disagree": 0}, "on_each_pair's_order": {"agree": 0, "disagree": 0, "too_close_to_tell": 1}, "mean_difference": -0.05, "mean_absolute_difference_as_percent_of_the_mean_size": 30.3, "mean_absolute_difference_in_changes_between_members_as_percent_of_their_mean_size": null}, "ωB97M-V against RPA+rSE": {"on_each_member's_sign": {"agree": 2, "disagree": 0}, "on_each_pair's_order": {"agree": 0, "disagree": 0, "too_close_to_tell": 1}, "mean_difference": -0.04, "mean_absolute_difference_as_percent_of_the_mean_size": 24.2, "mean_absolute_difference_in_changes_between_members_as_percent_of_their_mean_size": null}}}]}